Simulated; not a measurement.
{"property": "nucleation of a metal on a surface: a small cluster, flat against heaped", "metal": "Re", "atoms": 3, "substrate": "W(110)", "series": ["Re clusters on W(110), by the number of atoms", "Clusters of 3 atoms on W(110), by the metal", "Clusters of 3 Re atoms, by the substrate"], "slab": "The slab was cut from the bulk crystal, and its lowest 48 atoms are held. Its cell has 96 atoms.", "method": "Plane-wave PAW DFT, with a dipole correction, a 3×3 k-mesh and 0.15 eV of Gaussian smearing, from which the energies are extrapolated to none. r²SCAN+rVV10 (cutoff 450 eV) chose the structures. RPBE (420 eV) and PBEsol (420 eV) relaxed those again wherever they give a value, with no wider search. Each of these has its own lattice constant. In the DFT code each final energy had a search for lower electronic states with collinear spins, which doesn't try every magnetic order. There is no spin–orbit, zero-point or thermal term, and no vibrations were calculated. The free atom is in each method's lowest state, which needn't be the real atom's.", "search": "The learned potentials PET-MAD-S v1.6.0 and PET-OMat-S v1.0.0 (with D3) relaxed 200 random, grown and altered starts, and any that split or came within 4.3 Å of its periodic image was dropped. r²SCAN+rVV10 at 450 eV on a 2×2 k-mesh shifted off Γ began to relax 6 of their low structures, and went on with 3, of which 2 had the full settings. A potential also chose some of the relaxations' steps, but every structure here ends on DFT's own forces (at most 0.06 eV/Å, or 0.08 in the other relaxed methods).", "definitions": "A cluster is heaped if an atom sits on top of others, or stands over 1.2 Å above one and clearly further from the slab, so an upright one counts. Any other is called flat, and can be tilted, puckered or even three-dimensional. Either may be a saddle. One under which a bond of the slab has parted counts apart, as reacted. Reactions, alloying and defects weren't searched for. But for their difference, the energies are of the lower of flat and heaped, and a positive binding is a gain.", "known_errors": "This method missed our own marks against measurements. In r²SCAN+rVV10, dimers' binding on metals had a median error of 47% (0.09 eV; always guessing the measured median gives 34%), too strong in 6 of 14, with the right sign in 10 of 11 changes over 0.1 eV. Lone atoms' binding, nearly all on metals, had a median error of 26% (0.53 eV; always guessing the measured median gives 15%), too strong in 21 of 26, with the right sign in 48 of 62 changes over 0.1 eV. Whether the flat cluster of six is the lower gave the observed wetting in 50 of 59 pairs, and wrongly said 'wets' in 9 and 'does not wet' in 0, while guessing that metals alone are wetted gets 50. No nitride, silica or passivated face was among these. A search of twice the effort from another seed, on 25 random pairs of this sort, ended over 0.1 eV lower for 8 of 129 structures and as much higher for 1 (by at most 1.2 eV, or 11% of that one's binding against free atoms). It found 6 forms that the first hadn't, and missed 3. With a denser mesh (and a metal one layer thicker) or a wider sheet, the binding per atom of 12 clusters of four against free atoms moved by at most 0.09 eV (2%). Heaped less flat moved by at most 0.11 eV (10% of its mean size), but for one case whose new search missed the lowest heap, by 2.0 eV.", "energies_eV": {"binding per atom, against lone adatoms": {"r²SCAN+rVV10": 0.05, "RPBE": 0.02, "PBEsol": 0.12}, "binding of the last atom, against a lone adatom": {"r²SCAN+rVV10": 0.32, "RPBE": 0.24, "PBEsol": 0.41}, "energy per atom over the bulk metal": {"r²SCAN+rVV10": 0.95, "RPBE": 0.77, "PBEsol": 1.04}, "binding per atom, against free atoms": {"r²SCAN+rVV10": 7.01, "RPBE": 6.27, "PBEsol": 7.75}}, "agreement_on_the_sign": {"binding per atom, against lone adatoms": "too close to tell, as a value is within 0.04 eV of zero"}, "forms_not_found": {"heaped": "Of the heaped structures that r²SCAN+rVV10 followed, 1 became flat."}, "structures_in_r²SCAN+rVV10": {"surface_cell_ang": [[10.95, -7.74], [7.3, 10.33]], "flat": {"shape": "planar", "raised_atoms": 0, "distances_between_neighbours_ang": [2.56, 2.56], "each_atom's_nearest_in_the_slab_ang": ["W 2.42, W 2.49", "W 2.42, W 2.55", "W 2.42, W 2.49"], "heights_over_the_clean_slab's_highest_atom_but_H_ang": [1.92, 1.96, 1.92], "largest_move_of_a_slab_atom_but_H_ang": 0.11, "bader_charge_e": -1.33, "atoms'_Hirshfeld_moments_muB": [0.0, 0.0, 0.0], "moment_of_the_cell_muB": 0.0, "work_function_eV": 4.5, "binding_within_the_cluster_lifted_off_and_frozen_eV": 4.47, "binding_of_that_frozen_cluster_to_the_slab_eV": 16.56, "distance_to_its_periodic_image_ang": 9.1, "atoms_from_its_middle_ang": ["Re -1.51 1.62 -0.01", "Re -0.53 -0.74 0.03", "Re 2.03 -0.88 -0.01"], "nearest_slab_atoms_ang": ["W 1.21 -2.21 -1.86", "W -2.49 0.41 -1.86", "W 0.34 0.48 -1.88", "W 3.03 0.43 -1.89", "W -0.61 3.00 -1.89", "W -1.52 -2.15 -1.86", "W 3.92 -2.17 -1.83", "W -3.36 2.97 -1.83"]}}, "lone_adatom": {"binding_against_the_free_atom_eV": {"r²SCAN+rVV10": 6.95, "RPBE": 6.25, "PBEsol": 7.63}, "in_r²SCAN+rVV10": {"each_atom's_nearest_in_the_slab_ang": ["W 2.41, W 2.41, W 2.77, W 2.77"], "heights_over_the_clean_slab's_highest_atom_but_H_ang": [1.79], "largest_move_of_a_slab_atom_but_H_ang": 0.12, "bader_charge_e": -0.6, "atoms'_Hirshfeld_moments_muB": [0.0], "moment_of_the_cell_muB": 0.0, "work_function_eV": 4.67}}, "free_atom's_unpaired_electrons": {"r²SCAN+rVV10": 5.0, "RPBE": 5.0, "PBEsol": 5.0}, "bulk_metal_cohesive_energy_eV": {"r²SCAN+rVV10": 7.96, "RPBE": 7.04, "PBEsol": 8.79}, "clean_slab_in_r²SCAN+rVV10": {"work_function_eV": 4.98}, "other_runs": "Those of the lone adatom, the clean slab and the other references are in this pair's record of two atoms, and each smaller cluster's in its own.", "run_times": ["search for a cluster's structures on the learned potential PET-MAD-S v1.6.0 (99 atoms): 360 s on 8 vCPUs (AMD EPYC).", "search for a cluster's structures on the learned potential PET-OMat-S v1.0.0 (99 atoms): 307 s on 8 vCPUs (AMD EPYC).", "r²SCAN+rVV10 points of a first look at a cluster (first steps chosen on PET-MAD-S v1.6.0, corrected to them), in the DFT code, 4 runs (99 atoms): 284 to 742 s each on 16 vCPUs (AMD EPYC 9R45, Intel Xeon, Intel Xeon 6975P-C).", "r²SCAN+rVV10 points of a first look at a cluster (first steps chosen on PET-OMat-S v1.0.0, corrected to them), in the DFT code, 2 runs (99 atoms): 314 to 759 s each on 16 vCPUs (AMD EPYC).", "r²SCAN+rVV10 points that relax a cluster (first steps chosen on PET-MAD-S v1.6.0, corrected to them), in the DFT code (99 atoms): 3,791 s on 16 vCPUs (Intel Xeon).", "r²SCAN+rVV10 points that relax a cluster, with the search for lower states (first steps chosen on PET-MAD-S v1.6.0, corrected to them), in the DFT code, 2 runs (99 atoms): 883 to 1,211 s each on 32 vCPUs (AMD EPYC 9755, Intel Xeon).", "RPBE points that relax a cluster, with the search for lower states (first steps chosen on PET-MAD-S v1.6.0, corrected to them), in the DFT code (99 atoms): 451 s on 32 vCPUs (AMD EPYC).", "PBEsol points that relax a cluster, with the search for lower states (first steps chosen on PET-MAD-S v1.6.0, corrected to them), in the DFT code (99 atoms): 232 s on 32 vCPUs (AMD EPYC).", "r²SCAN+rVV10 single points of a cluster lifted off its slab, with the search for lower states, in the DFT code (3 atoms): 294 s on 8 vCPUs (Intel Xeon)."]}